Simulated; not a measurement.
{"series": "The (10-11) twin boundary in WC type crystals", "what_changes": "the crystal", "about": "These values are gathered from the members' own records, and the series may have further members that aren't given here. A pair of members is compared in the methods that have both. The methods disagree on it if two put it in opposite orders, each by more than any stated margin, and it's otherwise too close to tell if one is within that margin. Signs are counted likewise. A percentage is null where the mean size is within the margin. Agreement between methods doesn't show that they're right.", "quantities": [{"quantity": "the boundary's energy, in J/m²", "methods_and_checks": ["DFT at 0 K in the DFT code, on the lowest form that a search with potentials found, but for any that was set aside. r²SCAN relaxed it, and PBEsol and RPBE are single points, scaled to their own bulk volumes. The boundary has the crystal's own composition. The parted faces keep the boundary's repeat, with no larger reconstruction, and may keep part of the boundary. A larger repeat or a further search may find a weaker cut. Our energies of conducting compounds' boundaries have no lab check, as we found no usable measurement."], "members": [{"member": "MoP", "r²SCAN": 0.954, "PBEsol": 0.882, "RPBE": 0.838}, {"member": "TaN", "r²SCAN": 1.628, "PBEsol": 1.628, "RPBE": 1.386}, {"member": "WC", "r²SCAN": 2.141, "PBEsol": 2.173, "RPBE": 1.932}], "agreement": {"margin": 0.02, "all methods": {"on_each_member's_sign": {"agree": 3, "disagree": 0}, "on_each_pair's_order": {"agree": 3, "disagree": 0}}, "PBEsol against r²SCAN": {"on_each_member's_sign": {"agree": 3, "disagree": 0}, "on_each_pair's_order": {"agree": 3, "disagree": 0}, "mean_difference": -0.0133, "mean_absolute_difference_as_percent_of_the_mean_size": 2.2, "mean_absolute_difference_in_changes_between_members_as_percent_of_their_mean_size": 8.8}, "RPBE against r²SCAN": {"on_each_member's_sign": {"agree": 3, "disagree": 0}, "on_each_pair's_order": {"agree": 3, "disagree": 0}, "mean_difference": -0.189, "mean_absolute_difference_as_percent_of_the_mean_size": 12.0, "mean_absolute_difference_in_changes_between_members_as_percent_of_their_mean_size": 10.6}}}, {"quantity": "the work of separation, in J/m²", "methods_and_checks": ["DFT at 0 K in the DFT code, on the lowest form that a search with potentials found, but for any that was set aside. r²SCAN relaxed it, and PBEsol and RPBE are single points, scaled to their own bulk volumes. The boundary has the crystal's own composition. The parted faces keep the boundary's repeat, with no larger reconstruction, and may keep part of the boundary. A larger repeat or a further search may find a weaker cut. Our energies of conducting compounds' boundaries have no lab check, as we found no usable measurement."], "members": [{"member": "MoP", "r²SCAN": 3.2, "PBEsol": 3.64, "RPBE": 2.66}, {"member": "TaN", "r²SCAN": 4.86, "PBEsol": 5.09, "RPBE": 4.04}, {"member": "WC", "r²SCAN": 5.95, "PBEsol": 6.25, "RPBE": 5.17}], "agreement": {"margin": 0.04, "all methods": {"on_each_member's_sign": {"agree": 3, "disagree": 0}, "on_each_pair's_order": {"agree": 3, "disagree": 0}}, "PBEsol against r²SCAN": {"on_each_member's_sign": {"agree": 3, "disagree": 0}, "on_each_pair's_order": {"agree": 3, "disagree": 0}, "mean_difference": 0.323, "mean_absolute_difference_as_percent_of_the_mean_size": 6.9, "mean_absolute_difference_in_changes_between_members_as_percent_of_their_mean_size": 7.6}, "RPBE against r²SCAN": {"on_each_member's_sign": {"agree": 3, "disagree": 0}, "on_each_pair's_order": {"agree": 3, "disagree": 0}, "mean_difference": -0.713, "mean_absolute_difference_as_percent_of_the_mean_size": 15.3, "mean_absolute_difference_in_changes_between_members_as_percent_of_their_mean_size": 10.2}}}, {"quantity": "the excess volume, in Å³/Å²", "methods_and_checks": ["DFT at 0 K in the DFT code, on the lowest form that a search with potentials found, but for any that was set aside. r²SCAN relaxed it, and PBEsol and RPBE are single points, scaled to their own bulk volumes. The boundary has the crystal's own composition. The parted faces keep the boundary's repeat, with no larger reconstruction, and may keep part of the boundary. A larger repeat or a further search may find a weaker cut. Our energies of conducting compounds' boundaries have no lab check, as we found no usable measurement."], "members": [{"member": "MoP", "r²SCAN": 0.06}, {"member": "TaN", "r²SCAN": 0.28}, {"member": "WC", "r²SCAN": 0.24}]}]}